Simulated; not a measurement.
{"series": "The ideal strength of rock-salt NbN in tension along [1 1 1], by pressure", "what_changes": "the hydrostatic pressure", "about": "These values are gathered from the members' own records, and the series may have further members that aren't given here. A pair of members is compared in the methods that have both. The methods disagree on it if two put it in opposite orders, each by more than any stated margin, and it's otherwise too close to tell if one is within that margin. Signs are counted likewise. A percentage is null where the mean size is within the margin. Agreement between methods doesn't show that they're right.", "quantities": [{"quantity": "the peak stress, in GPa", "methods_and_checks": [{"for": ["-2 GPa", "4 GPa", "8 GPa"], "about": "The ideal strength is the first peak of the true stress against the engineering strain, along a path that keeps the cell's periodicity and the symmetry that the load leaves. It is an upper bound for a crystal with no defects, and real ones usually fail far below it. Each functional followed its own path in VASP 6.6.1 (a patched build). Values of this sort haven't been checked against measurements."}, {"for": ["0 GPa"], "about": "The ideal strength is the first peak of the true stress against the engineering strain, along a path that keeps the cell's periodicity and the symmetry that the load leaves. It is an upper bound for a crystal with no defects, and real ones usually fail far below it. Each functional followed its own path in VASP 6.6.1 (a patched build). On the cases calculated so far, the main method missed its check against published measurements, most of them taken from abstracts or at second hand: the limit in tension should be at least the strength of the best whiskers, nanowires and sheets, and was 2.4 times that at the median of 31 axes. But it was over 10% below in 5, mostly fcc metals along [1 1 0], whose measurements are themselves doubtful. Over all, the order was right in 84% of the pairs whose measurements differ by over 30%."}], "members": [{"member": "-2 GPa", "note": "In r²SCAN this structure is unstable, or nearly so, even with no load: its lowest phonon is 10.63i THz at q = (1, 0, 0), and its stiffness's least eigenvalue 65 GPa. So the values are those of a crystal that may distort only as far as its cell and symmetry allow. The peak is far out, so a distortion that the path forbids may well set in much earlier.", "r2SCAN": 98.8, "PBEsol": 99.7, "RPBE": 86.9}, {"member": "0 GPa", "note": "In r²SCAN this structure is unstable, or nearly so, even with no load: its lowest phonon is 10.63i THz at q = (1, 0, 0), and its stiffness's least eigenvalue 65 GPa. So the values are those of a crystal that may distort only as far as its cell and symmetry allow. The peak is far out, so a distortion that the path forbids may well set in much earlier.", "r2SCAN": 101.4, "PBEsol": 102.3, "RPBE": 89.5}, {"member": "4 GPa", "note": "In r²SCAN this structure is unstable, or nearly so, even with no load: its lowest phonon is 10.63i THz at q = (1, 0, 0), and its stiffness's least eigenvalue 65 GPa. So the values are those of a crystal that may distort only as far as its cell and symmetry allow. The peak is far out, so a distortion that the path forbids may well set in much earlier.", "r2SCAN": 106.5, "PBEsol": 107.4, "RPBE": 94.6}, {"member": "8 GPa", "note": "In r²SCAN this structure is unstable, or nearly so, even with no load: its lowest phonon is 10.63i THz at q = (1, 0, 0), and its stiffness's least eigenvalue 65 GPa. So the values are those of a crystal that may distort only as far as its cell and symmetry allow. The peak is far out, so a distortion that the path forbids may well set in much earlier.", "r2SCAN": 111.5, "PBEsol": 112.3, "RPBE": 99.6}], "agreement": {"margin": 0.2, "all methods": {"on_each_member's_sign": {"agree": 4, "disagree": 0}, "on_each_pair's_order": {"agree": 6, "disagree": 0}}, "PBEsol against r2SCAN": {"on_each_member's_sign": {"agree": 4, "disagree": 0}, "on_each_pair's_order": {"agree": 6, "disagree": 0}, "mean_difference": 0.875, "mean_absolute_difference_as_percent_of_the_mean_size": 0.8, "mean_absolute_difference_in_changes_between_members_as_percent_of_their_mean_size": 0.7}, "RPBE against r2SCAN": {"on_each_member's_sign": {"agree": 4, "disagree": 0}, "on_each_pair's_order": {"agree": 6, "disagree": 0}, "mean_difference": -11.9, "mean_absolute_difference_as_percent_of_the_mean_size": 11.4, "mean_absolute_difference_in_changes_between_members_as_percent_of_their_mean_size": 0.0}}}, {"quantity": "the strain at the peak, in per cent", "methods_and_checks": [{"for": ["-2 GPa", "4 GPa", "8 GPa"], "about": "The ideal strength is the first peak of the true stress against the engineering strain, along a path that keeps the cell's periodicity and the symmetry that the load leaves. It is an upper bound for a crystal with no defects, and real ones usually fail far below it. Each functional followed its own path in VASP 6.6.1 (a patched build). Values of this sort haven't been checked against measurements."}, {"for": ["0 GPa"], "about": "The ideal strength is the first peak of the true stress against the engineering strain, along a path that keeps the cell's periodicity and the symmetry that the load leaves. It is an upper bound for a crystal with no defects, and real ones usually fail far below it. Each functional followed its own path in VASP 6.6.1 (a patched build). On the cases calculated so far, the main method missed its check against published measurements, most of them taken from abstracts or at second hand: the limit in tension should be at least the strength of the best whiskers, nanowires and sheets, and was 2.4 times that at the median of 31 axes. But it was over 10% below in 5, mostly fcc metals along [1 1 0], whose measurements are themselves doubtful. Over all, the order was right in 84% of the pairs whose measurements differ by over 30%."}], "members": [{"member": "-2 GPa", "note": "In r²SCAN this structure is unstable, or nearly so, even with no load: its lowest phonon is 10.63i THz at q = (1, 0, 0), and its stiffness's least eigenvalue 65 GPa. So the values are those of a crystal that may distort only as far as its cell and symmetry allow. The peak is far out, so a distortion that the path forbids may well set in much earlier.", "r2SCAN": 50.0, "PBEsol": 52.5, "RPBE": 50.0}, {"member": "0 GPa", "note": "In r²SCAN this structure is unstable, or nearly so, even with no load: its lowest phonon is 10.63i THz at q = (1, 0, 0), and its stiffness's least eigenvalue 65 GPa. So the values are those of a crystal that may distort only as far as its cell and symmetry allow. The peak is far out, so a distortion that the path forbids may well set in much earlier.", "r2SCAN": 52.5, "PBEsol": 52.5, "RPBE": 50.0}, {"member": "4 GPa", "note": "In r²SCAN this structure is unstable, or nearly so, even with no load: its lowest phonon is 10.63i THz at q = (1, 0, 0), and its stiffness's least eigenvalue 65 GPa. So the values are those of a crystal that may distort only as far as its cell and symmetry allow. The peak is far out, so a distortion that the path forbids may well set in much earlier.", "r2SCAN": 52.5, "PBEsol": 52.5, "RPBE": 52.5}, {"member": "8 GPa", "note": "In r²SCAN this structure is unstable, or nearly so, even with no load: its lowest phonon is 10.63i THz at q = (1, 0, 0), and its stiffness's least eigenvalue 65 GPa. So the values are those of a crystal that may distort only as far as its cell and symmetry allow. The peak is far out, so a distortion that the path forbids may well set in much earlier.", "r2SCAN": 55.0, "PBEsol": 52.5, "RPBE": 52.5}], "agreement": {"margin": 2.0, "all methods": {"on_each_member's_sign": {"agree": 4, "disagree": 0}, "on_each_pair's_order": {"agree": 0, "disagree": 0, "too_close_to_tell": 6}}, "PBEsol against r2SCAN": {"on_each_member's_sign": {"agree": 4, "disagree": 0}, "on_each_pair's_order": {"agree": 0, "disagree": 0, "too_close_to_tell": 6}, "mean_difference": 0.0, "mean_absolute_difference_as_percent_of_the_mean_size": 2.4, "mean_absolute_difference_in_changes_between_members_as_percent_of_their_mean_size": 100.0}, "RPBE against r2SCAN": {"on_each_member's_sign": {"agree": 4, "disagree": 0}, "on_each_pair's_order": {"agree": 3, "disagree": 0, "too_close_to_tell": 3}, "mean_difference": -1.25, "mean_absolute_difference_as_percent_of_the_mean_size": 2.4, "mean_absolute_difference_in_changes_between_members_as_percent_of_their_mean_size": 66.7}}}]}